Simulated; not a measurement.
{"series": "Adsorption of HNMe2 on bare HfO₂", "what_changes": "its form and face", "about": "These values are gathered from the members' own records, and the series may have further members that aren't given here. A pair of members is compared in the methods that have both. The methods disagree on it if two put it in opposite orders, each by more than any stated margin, and it's otherwise too close to tell if one is within that margin. Signs are counted likewise. A percentage is null where the mean size is within the margin. Agreement between methods doesn't show that they're right.", "quantities": [{"quantity": "adsorption energy, in eV", "methods_and_checks": ["Plane-wave PAW DFT, with one adsorbate in a periodic slab's cell. A learned potential proposed the poses, r²SCAN+rVV10 relaxed the best, and the other functionals took its lowest structure, which they relaxed again on metals and left as it was elsewhere, so another form may be lower in them. Each value is for the lowest structure found in which the adsorbate stays whole, counted from the clean slab and the free adsorbate, and is negative for binding. A member that reacted in every start, or in effect in its lowest structure, is missing. Reactions weren't searched for and no barrier was calculated, so a member with no remark on a lower product may be only metastable too. Members can also differ in their cell, as each one's coverage shows, and unlike surfaces in their slab's thickness and in how fully they're ended."], "members": [{"member": "bare monoclinic HfO₂(-111)", "note": "0.8 per nm²; N bonded to the surface's Hf at 2.37 Å", "r²SCAN+rVV10": -1.68, "rev-vdW-DF2": -1.5, "RPBE-D3": -1.46, "HSE06-D3": -1.67, "ωB97M-V": -1.74}, {"member": "bare monoclinic HfO₂(001)", "note": "0.9 per nm²; N bonded to the surface's Hf at 2.33 Å; counted from a metastable form of the clean slab", "r²SCAN+rVV10": -1.74, "rev-vdW-DF2": -1.53, "RPBE-D3": -1.41, "HSE06-D3": -1.7, "ωB97M-V": -1.76}, {"member": "bare amorphous HfO₂", "note": "0.8 per nm²; N bonded to the surface's Hf at 2.31 Å, hydrogen-bonded; its class is unchecked against measurements", "r²SCAN+rVV10": -2.03, "rev-vdW-DF2": -1.84, "RPBE-D3": -1.75, "HSE06-D3": -2.03, "ωB97M-V": -2.07}], "agreement": {"margin": 0.05, "all methods": {"on_each_member's_sign": {"agree": 3, "disagree": 0}, "on_each_pair's_order": {"agree": 2, "disagree": 0, "too_close_to_tell": 1}}, "rev-vdW-DF2 against r²SCAN+rVV10": {"on_each_member's_sign": {"agree": 3, "disagree": 0}, "on_each_pair's_order": {"agree": 2, "disagree": 0, "too_close_to_tell": 1}, "mean_difference": 0.193, "mean_absolute_difference_as_percent_of_the_mean_size": 10.6, "mean_absolute_difference_in_changes_between_members_as_percent_of_their_mean_size": 8.6}, "RPBE-D3 against r²SCAN+rVV10": {"on_each_member's_sign": {"agree": 3, "disagree": 0}, "on_each_pair's_order": {"agree": 2, "disagree": 0, "too_close_to_tell": 1}, "mean_difference": 0.277, "mean_absolute_difference_as_percent_of_the_mean_size": 15.2, "mean_absolute_difference_in_changes_between_members_as_percent_of_their_mean_size": 31.4}, "HSE06-D3 against r²SCAN+rVV10": {"on_each_member's_sign": {"agree": 3, "disagree": 0}, "on_each_pair's_order": {"agree": 2, "disagree": 0, "too_close_to_tell": 1}, "mean_difference": 0.0167, "mean_absolute_difference_as_percent_of_the_mean_size": 0.9, "mean_absolute_difference_in_changes_between_members_as_percent_of_their_mean_size": 11.4}, "ωB97M-V against r²SCAN+rVV10": {"on_each_member's_sign": {"agree": 3, "disagree": 0}, "on_each_pair's_order": {"agree": 2, "disagree": 0, "too_close_to_tell": 1}, "mean_difference": -0.04, "mean_absolute_difference_as_percent_of_the_mean_size": 2.2, "mean_absolute_difference_in_changes_between_members_as_percent_of_their_mean_size": 11.4}}}]}